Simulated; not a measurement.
{"series": "Substitutional Zn at the 1/2⟨111⟩ edge dislocation in bcc elements", "what_changes": "the host", "about": "These values are gathered from the members' own records, and the series may have further members that aren't given here. A pair of members is compared in the methods that have both. The methods disagree on it if two put it in opposite orders, each by more than any stated margin, and it's otherwise too close to tell if one is within that margin. Signs are counted likewise. A percentage is null where the mean size is within the margin. Agreement between methods doesn't show that they're right.", "quantities": [{"quantity": "the binding energy at the best place found, in eV (positive for attraction)", "methods_and_checks": ["Plane-wave PAW DFT, on periodic arrays of dislocations 1 to 4 nm apart. PBEsol relaxed the structures, or RPBE those of Fe, Co and Ni, and the other methods are single points. This kind of calculation narrowly missed its check against measurements. r²SCAN gave 9 of 13 bindings within a factor of 1.5 (median error 18%), while H in Al, N in Fe, O in Ta and Ag in Al were 36 to 70% too weak. Differences between like cases had 13 of 16 signs right, but a median error of 53%, where 50% was allowed. That covers only the hosts Al, Fe, Ni, Cu, Ag, Ta and W."], "members": [{"member": "Nb", "PBEsol": 0.44, "r²SCAN": 0.44, "RPBE": 0.39}, {"member": "Mo", "PBEsol": 0.78, "r²SCAN": 0.85, "RPBE": 0.7}, {"member": "Ta", "PBEsol": 0.61, "r²SCAN": 0.62, "RPBE": 0.54}, {"member": "W", "PBEsol": 1.08, "r²SCAN": 1.22, "RPBE": 0.99}], "agreement": {"margin": 0.03, "all methods": {"on_each_member's_sign": {"agree": 4, "disagree": 0}, "on_each_pair's_order": {"agree": 6, "disagree": 0}}, "r²SCAN against PBEsol": {"on_each_member's_sign": {"agree": 4, "disagree": 0}, "on_each_pair's_order": {"agree": 6, "disagree": 0}, "mean_difference": 0.055, "mean_absolute_difference_as_percent_of_the_mean_size": 7.6, "mean_absolute_difference_in_changes_between_members_as_percent_of_their_mean_size": 23.0}, "RPBE against PBEsol": {"on_each_member's_sign": {"agree": 4, "disagree": 0}, "on_each_pair's_order": {"agree": 6, "disagree": 0}, "mean_difference": -0.0725, "mean_absolute_difference_as_percent_of_the_mean_size": 10.0, "mean_absolute_difference_in_changes_between_members_as_percent_of_their_mean_size": 6.2}}}]}